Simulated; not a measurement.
{"property": "nucleation of a metal on a surface: a small cluster, flat against heaped", "metal": "Mn", "atoms": 5, "substrate": "monolayer WS₂", "series": ["Mn clusters on monolayer WS₂, by the number of atoms", "Clusters of 5 atoms on monolayer WS₂, by the metal", "Clusters of 5 Mn atoms, by the substrate"], "slab": "It's one free-standing layer. Its cell has 48 atoms.", "method": "Plane-wave PAW DFT, with a dipole correction, a 2×2 k-mesh and 0.03 eV of Gaussian smearing, from which the energies are extrapolated to none. r²SCAN+rVV10 (cutoff 510 eV) chose the structures. PBEsol (420 eV) and rev-vdW-DF2 (420 eV) relaxed those again wherever they give a value, with no wider search. Each of these has its own lattice constant. In the DFT code each final energy had a search for lower electronic states with collinear spins, which doesn't try every magnetic order. There is no spin–orbit, zero-point or thermal term, and no vibrations were calculated. The free atom is in each method's lowest state, which needn't be the real atom's.", "search": "The learned potentials PET-MAD-S v1.6.0 and PET-OMat-S v1.0.0 (with D3) and a third one relaxed 490 random, grown and altered starts, and any that split or came within 4.3 Å of its periodic image was dropped. r²SCAN+rVV10 at 450 eV on a 1×1 k-mesh shifted off Γ began to relax 20 of their low structures, and went on with 8, of which 3 had the full settings. A potential also chose some of the relaxations' steps, but every structure here ends on DFT's own forces (at most 0.06 eV/Å, or 0.08 in the other relaxed methods). In PBEsol and rev-vdW-DF2 the lone adatom is a lower one, at another site or spin than the one that is printed, from a separate search for its diffusion in the same cell. The clusters had no such search, so that is left out of the agreement on the binding's sign.", "definitions": "A cluster is heaped if an atom sits on top of others, or stands over 1.2 Å above one and clearly further from the slab, so an upright one counts. Any other is called flat, and can be tilted, puckered or even three-dimensional. Either may be a saddle. One under which a bond of the slab has parted counts apart, as reacted. Reactions, alloying and defects weren't searched for. But for their difference, the energies are of the lower of flat and heaped, and a positive binding is a gain.", "known_errors": "This method missed our own marks against measurements. In r²SCAN+rVV10, dimers' binding on metals had a median error of 47% (0.09 eV; always guessing the measured median gives 34%), too strong in 6 of 14, with the right sign in 10 of 11 changes over 0.1 eV. Lone atoms' binding, nearly all on metals, had a median error of 26% (0.53 eV; always guessing the measured median gives 15%), too strong in 21 of 26, with the right sign in 48 of 62 changes over 0.1 eV. Whether the flat cluster of six is the lower gave the observed wetting in 50 of 59 pairs, and wrongly said 'wets' in 9 and 'does not wet' in 0, while guessing that metals alone are wetted gets 50. No nitride, silica or passivated face was among these. A search of twice the effort from another seed, on 25 random pairs of this sort, ended over 0.1 eV lower for 8 of 129 structures and as much higher for 1 (by at most 1.2 eV, or 11% of that one's binding against free atoms). It found 6 forms that the first hadn't, and missed 3. With a denser mesh (and a metal one layer thicker) or a wider sheet, the binding per atom of 12 clusters of four against free atoms moved by at most 0.09 eV (2%). Heaped less flat moved by at most 0.11 eV (10% of its mean size), but for one case whose new search missed the lowest heap, by 2.0 eV.", "doubts": ["Some of these results are doubtful; see the notes after them."], "note": "Its flat form's atoms differ in height by 1.0 Å, so that form isn't a level layer.", "energies_eV": {"heaped less flat, for the whole cluster (positive if flat is lower)": {"r²SCAN+rVV10": -0.37, "PBEsol": -1.13, "rev-vdW-DF2": -0.96}, "binding per atom, against lone adatoms": {"r²SCAN+rVV10": 0.98, "PBEsol": 1.07, "rev-vdW-DF2": 1.1}, "binding of the last atom, against a lone adatom": {"r²SCAN+rVV10": 1.23, "PBEsol": 1.74, "rev-vdW-DF2": 1.67}, "binding per atom, against free atoms": {"r²SCAN+rVV10": 1.63, "PBEsol": 2.31, "rev-vdW-DF2": 1.83}, "binding against two clusters, of 3 and 2 atoms": {"r²SCAN+rVV10": 1.83, "PBEsol": 2.05, "rev-vdW-DF2": 2.34}}, "agreement_on_the_sign": {"heaped less flat, for the whole cluster (positive if flat is lower)": "all 3 methods agree"}, "structures_in_r²SCAN+rVV10": {"surface_cell_ang": [[12.68, 0.0], [6.34, 10.98]], "flat": {"shape": "planar", "raised_atoms": 0, "distances_between_neighbours_ang": [2.62, 2.64, 2.67, 2.67, 2.72, 2.8, 2.82], "each_atom's_nearest_in_the_slab_ang": ["S 2.57", "S 2.34", "S 2.33, S 2.37, S 2.50", "S 2.58", "S 2.50, S 2.63, S 2.67"], "heights_over_the_clean_slab's_highest_atom_but_H_ang": [2.38, 2.35, 1.53, 2.52, 1.82], "largest_move_of_a_slab_atom_but_H_ang": 0.19, "bader_charge_e": 1.85, "atoms'_Hirshfeld_moments_muB": [-4.9, 4.2, 4.0, -4.7, -4.5], "moment_of_the_cell_muB": -7.0, "highest_filled_and_lowest_empty_level_on_the_mesh_from_the_vacuum_eV": [-3.91, -3.66], "binding_within_the_cluster_lifted_off_and_frozen_eV": 4.68, "binding_of_that_frozen_cluster_to_the_slab_eV": 3.1, "distance_to_its_periodic_image_ang": 8.0, "atoms_from_its_middle_ang": ["Mn 1.45 1.34 0.26", "Mn -0.86 0.12 0.23", "Mn -0.78 2.65 -0.59", "Mn 1.24 -1.47 0.40", "Mn -1.06 -2.63 -0.30"], "nearest_slab_atoms_ang": ["S -0.93 0.81 -2.01", "S 0.70 3.73 -2.09", "S -2.49 3.69 -2.08", "S -2.54 -1.77 -2.13", "S 2.22 0.96 -2.16", "S 0.69 -1.74 -2.11", "S -0.93 -4.53 -2.11", "W -0.90 2.76 -3.69"]}, "heaped": {"shape": "three-dimensional", "raised_atoms": 1, "distances_between_neighbours_ang": [2.5, 2.54, 2.6, 2.6, 2.64, 2.64, 2.95, 3.04, 3.08], "each_atom's_nearest_in_the_slab_ang": ["S 2.22, S 2.32, S 2.36", "S 3.61", "S 2.39, S 2.46, S 2.52", "S 2.82, S 2.83", "S 2.42, S 2.74"], "heights_over_the_clean_slab's_highest_atom_but_H_ang": [1.39, 3.59, 1.65, 2.36, 2.06], "largest_move_of_a_slab_atom_but_H_ang": 0.1, "bader_charge_e": 1.81, "atoms'_Hirshfeld_moments_muB": [3.1, -4.8, 4.1, -4.8, 4.2], "moment_of_the_cell_muB": 1.0, "highest_filled_and_lowest_empty_level_on_the_mesh_from_the_vacuum_eV": [-3.74, -3.54], "binding_within_the_cluster_lifted_off_and_frozen_eV": 5.51, "binding_of_that_frozen_cluster_to_the_slab_eV": 2.64, "distance_to_its_periodic_image_ang": 9.1, "atoms_from_its_middle_ang": ["Mn 1.31 -0.49 -0.82", "Mn 0.52 0.51 1.38", "Mn -0.10 2.19 -0.56", "Mn -0.21 -2.22 0.15", "Mn -1.52 0.00 -0.15"], "nearest_slab_atoms_ang": ["S -0.23 0.41 -2.15", "S 1.44 -2.39 -2.14", "S 3.02 0.41 -2.17", "S 1.47 3.17 -2.19", "S -1.74 3.17 -2.20", "S -3.31 0.39 -2.20", "S -1.72 -2.35 -2.23", "W 1.42 -0.54 -3.78", "W -0.14 2.25 -3.79"]}}, "lone_adatom": {"binding_against_the_free_atom_eV": {"r²SCAN+rVV10": 0.65, "PBEsol": 1.24, "rev-vdW-DF2": 0.73}, "in_r²SCAN+rVV10": {"each_atom's_nearest_in_the_slab_ang": ["S 2.48, S 2.50, S 2.57"], "heights_over_the_clean_slab's_highest_atom_but_H_ang": [1.73], "largest_move_of_a_slab_atom_but_H_ang": 0.06, "bader_charge_e": 0.66, "atoms'_Hirshfeld_moments_muB": [5.1], "moment_of_the_cell_muB": 5.0, "highest_filled_and_lowest_empty_level_on_the_mesh_from_the_vacuum_eV": [-3.86, -3.67]}}, "free_atom's_unpaired_electrons": {"r²SCAN+rVV10": 5.0, "PBEsol": 5.0, "rev-vdW-DF2": 5.0, "HSE06+D3(BJ)": 5.0}, "clean_slab_in_r²SCAN+rVV10": {"band_edges_from_the_vacuum_on_a_3x3_mesh_through_Gamma_eV": [-5.95, -3.98]}, "other_runs": "Those of the lone adatom, the clean slab and the other references are in this pair's record of two atoms, and each smaller cluster's in its own.", "notes_on_the_results": {"doubts": ["With 2 Mn a reacted structure lies lower in r²SCAN+rVV10, so the intact ones that the energies use are only metastable."]}, "run_times": ["relaxations with a learned potential, and not DFT, 5 runs (53 atoms): 1 to 5 s each on one shared H100.", "search for a cluster's structures on the learned potential PET-MAD-S v1.6.0 (53 atoms): 419 s on 8 vCPUs (AMD EPYC).", "search for a cluster's structures on the learned potential PET-OMat-S v1.0.0 (53 atoms): 310 s on 8 vCPUs (AMD EPYC).", "r²SCAN+rVV10 points of a first look at a cluster, in the DFT code, 10 runs (53 atoms): 96 to 644 s each on 8 vCPUs (AMD EPYC, AMD EPYC 9755, Intel Xeon).", "r²SCAN+rVV10 points of a first look at a cluster (first steps chosen on PET-MAD-S v1.6.0, corrected to them), in the DFT code, 7 runs (53 atoms): 127 to 543 s each on 8 vCPUs (AMD EPYC, AMD EPYC 9755, Intel Xeon).", "r²SCAN+rVV10 points of a first look at a cluster (first steps chosen on PET-OMat-S v1.0.0, corrected to them), in the DFT code, 3 runs (53 atoms): 99 to 330 s each on 8 vCPUs (AMD EPYC, AMD EPYC 9755, Intel Xeon).", "r²SCAN+rVV10 points that relax a cluster, in the DFT code, 4 runs (53 atoms): 157 to 549 s each on 8 vCPUs (AMD EPYC, Intel Xeon).", "r²SCAN+rVV10 points that relax a cluster (first steps chosen on PET-MAD-S v1.6.0, corrected to them), in the DFT code, 2 runs (53 atoms): 516 to 941 s each on 8 vCPUs (AMD EPYC 9755).", "r²SCAN+rVV10 points that relax a cluster (first steps chosen on PET-OMat-S v1.0.0, corrected to them), in the DFT code, 2 runs (53 atoms): 223 to 999 s each on 8 vCPUs (AMD EPYC, Intel Xeon).", "r²SCAN+rVV10 points that relax a cluster, with the search for lower states (first steps chosen on PET-MAD-S v1.6.0, corrected to them), in the DFT code, 2 runs (53 atoms): 1,301 to 2,230 s each on 16 vCPUs (AMD EPYC 9755, Intel Xeon).", "r²SCAN+rVV10 points that relax a cluster, with the search for lower states, in the DFT code (53 atoms): 965 s on 16 vCPUs (AMD EPYC).", "PBEsol points that relax a cluster, with the search for lower states (first steps chosen on PET-MAD-S v1.6.0, corrected to them), in the DFT code, 2 runs (53 atoms): 477 to 591 s each on 16 vCPUs (AMD EPYC, Intel Xeon).", "rev-vdW-DF2 points that relax a cluster, with the search for lower states (first steps chosen on PET-MAD-S v1.6.0, corrected to them), in the DFT code, 2 runs (53 atoms): 535 to 661 s each on 16 vCPUs (AMD EPYC 9755, Intel Xeon 6975P-C).", "r²SCAN+rVV10 single points of a cluster lifted off its slab, with the search for lower states, in the DFT code, 2 runs (5 atoms): 384 to 486 s each on 8 vCPUs (AMD EPYC, AMD EPYC 9755)."]}